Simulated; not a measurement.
{"material": "HfOsSi", "structure_type": "space group P-62m", "space_group": "P-62m (189)", "method": "Plane-wave PAW DFT, on a perfect, fully ordered crystal. r²SCAN, PBEsol and RPBE each relaxed it at 0 K within its space group, and searched its primitive cell for a lower electronic or magnetic state. Each keeps its own lattice. The main method is r²SCAN, whose lattice and moments any further method takes, with no such search. Spin–orbit coupling is left out unless it's named. The values are thermal means at 295 K over the interpolated bands' Fermi surface, of both spins. ρλ is the resistivity times the mean free path if every state has the same path, and at equal specularity and reflection a lower one usually means that walls and grain boundaries cost less. Its mean is that of the mean conductivity. The ballistic conductance is per area of the named plane. Sheets are counted in the double-zone scheme where the space group sticks bands together. A separate HSE06 run did search for a lower state, and the doubts give its result. These values have no lab check of their own.", "conventional_cell_by_method": {"r²SCAN": {"a_A": 6.6002, "c_A": 3.7196}, "PBEsol": {"a_A": 6.5756, "c_A": 3.7033}, "RPBE": {"a_A": 6.6642, "c_A": 3.764}}, "primitive_cell_in_r²SCAN": {"vectors_A": [[6.6002, 0.0, 0.0], [-3.3001, 5.7159, 0.0], [0.0, 0.0, 3.7196]], "fractional_sites": [["Hf", 0.4164, 0.0, 0.0], ["Hf", 0.0, 0.4164, 0.0], ["Hf", 0.5836, 0.5836, 0.0], ["Os", 0.7534, 0.0, 0.5], ["Os", 0.0, 0.7534, 0.5], ["Os", 0.2466, 0.2466, 0.5], ["Si", 0.0, 0.0, 0.0], ["Si", 0.3333, 0.6667, 0.5], ["Si", 0.6667, 0.3333, 0.5]]}, "doubts": ["Some of these results are doubtful; see the notes after them."], "by_method": {"r²SCAN": {"rho_lambda_1e-16_ohm_m2": {"along a": 33.7, "along c": 6.88, "mean": 14.7}, "ballistic_conductance_1e15_S_m2": {"(0001)": 0.811, "(10-10)": 0.265, "(11-20)": 0.263, "(10-11)": 0.71, "mean over all planes": 0.511}, "area_of_both_spins_per_A2": 20.8, "mean_speed_1e5_m_s": 5.68, "states_per_eV_and_atom": 0.4}, "PBEsol": {"rho_lambda_1e-16_ohm_m2": {"along a": 32.6, "along c": 6.76, "mean": 14.3}, "ballistic_conductance_1e15_S_m2": {"(0001)": 0.825, "(10-10)": 0.271, "(11-20)": 0.268, "(10-11)": 0.724, "mean over all planes": 0.523}, "area_of_both_spins_per_A2": 21.3, "mean_speed_1e5_m_s": 5.43, "states_per_eV_and_atom": 0.417}, "RPBE": {"rho_lambda_1e-16_ohm_m2": {"along a": 34.6, "along c": 7.07, "mean": 15.1}, "ballistic_conductance_1e15_S_m2": {"(0001)": 0.79, "(10-10)": 0.258, "(11-20)": 0.255, "(10-11)": 0.691, "mean over all planes": 0.498}, "area_of_both_spins_per_A2": 20.3, "mean_speed_1e5_m_s": 5.3, "states_per_eV_and_atom": 0.43}, "r²SCAN with spin–orbit coupling": {"rho_lambda_1e-16_ohm_m2": {"along a": 37.3, "along c": 6.75, "mean": 14.9}, "ballistic_conductance_1e15_S_m2": {"(0001)": 0.817, "(10-10)": 0.248, "(11-20)": 0.246, "(10-11)": 0.712, "mean over all planes": 0.504}, "area_of_both_spins_per_A2": 20.6, "mean_speed_1e5_m_s": 5.37, "states_per_eV_and_atom": 0.43}, "LAK": {"rho_lambda_1e-16_ohm_m2": {"along a": 34.4, "along c": 6.88, "mean": 14.7}, "ballistic_conductance_1e15_S_m2": {"(0001)": 0.812, "(10-10)": 0.262, "(11-20)": 0.26, "(10-11)": 0.708, "mean over all planes": 0.509}, "area_of_both_spins_per_A2": 20.7, "mean_speed_1e5_m_s": 5.77, "states_per_eV_and_atom": 0.395}, "TASK": {"rho_lambda_1e-16_ohm_m2": {"along a": 35.8, "along c": 6.98, "mean": 15.1}, "ballistic_conductance_1e15_S_m2": {"(0001)": 0.797, "(10-10)": 0.253, "(11-20)": 0.251, "(10-11)": 0.696, "mean over all planes": 0.498}, "area_of_both_spins_per_A2": 20.3, "mean_speed_1e5_m_s": 6.23, "states_per_eV_and_atom": 0.357}, "HSE06": {"rho_lambda_1e-16_ohm_m2": {"along a": 39.0, "along c": 7.01, "mean": 15.5}, "ballistic_conductance_1e15_S_m2": {"(0001)": 0.787, "(10-10)": 0.235, "(11-20)": 0.233, "(10-11)": 0.686, "mean over all planes": 0.485}, "area_of_both_spins_per_A2": 19.8, "mean_speed_1e5_m_s": 6.69, "states_per_eV_and_atom": 0.319}}, "mean_rho_lambda": {"range_across_methods_as_percent_of_their_mean": 7.5, "over_copper's_in_the_same_functional": {"r²SCAN": 2.23, "PBEsol": 2.2, "RPBE": 2.18, "r²SCAN with spin–orbit coupling": 2.26, "LAK": 2.24, "TASK": 2.29, "HSE06": 2.35}}, "sheets_in_r²SCAN_at_0_K_with_at_least_1_percent_of_the_area": [{"copies": 1, "form": "open", "percent_of_the_area": 28.0, "mean_speed_1e5_m_s": 4.14}, {"copies": 2, "form": "open", "percent_of_the_area": 22.0, "mean_speed_1e5_m_s": 4.59}, {"copies": 2, "form": "open", "percent_of_the_area": 20.0, "mean_speed_1e5_m_s": 7.05}, {"copies": 2, "form": "open", "percent_of_the_area": 20.0, "mean_speed_1e5_m_s": 7.78}, {"copies": 2, "form": "closed, around holes", "percent_of_the_area": 7.1, "mean_speed_1e5_m_s": 5.61}, {"copies": 2, "form": "closed, around electrons", "percent_of_the_area": 2.8, "mean_speed_1e5_m_s": 4.52}], "percent_of_the_projected_states_within_0.1_eV_of_the_Fermi_level_in_r²SCAN": {"Hf s": 2, "Hf p": 1, "Hf d": 36, "Os s": 1, "Os p": 3, "Os d": 40, "Si s": 2, "Si p": 14, "Si d": 1}, "notes_on_the_results": {"doubts": ["In r²SCAN, PBEsol, RPBE and r²SCAN with spin–orbit coupling the program warned that its phonons hadn't converged with their meshes.", "Its lattice has imaginary harmonic phonons at 295 K in r²SCAN, PBEsol, RPBE and r²SCAN with spin–orbit coupling, of up to 11i meV. Whether the real crystal keeps this structure wasn't calculated.", "In HSE06 the program warned of a possible lower state, with a gap or unpaired spins, though true metals can get that warning too. A search of the primitive cell found none."]}, "run_times": ["relaxation of the crystal, with no result as it ran out of memory: 348 s on 32 vCPUs (Intel Xeon).", "r²SCAN relaxation of the crystal, with a search for lower electronic states, in the DFT code (9 atoms): 64 s on one H100.", "PBEsol relaxation of the crystal, with a search for lower electronic states, in the DFT code (9 atoms): 167 s on 32 vCPUs (Intel Xeon).", "RPBE relaxation of the crystal, with a search for lower electronic states, in the DFT code (9 atoms): 128 s on 32 vCPUs (AMD EPYC 9755).", "r²SCAN Fermi surface, in the DFT code (9 atoms): 45 s on 16 vCPUs (AMD EPYC).", "PBEsol Fermi surface, in the DFT code (9 atoms): 11 s on 16 vCPUs (AMD EPYC 9R45).", "RPBE Fermi surface, in the DFT code (9 atoms): 29 s on 16 vCPUs (Intel Xeon 6975P-C).", "r²SCAN with spin–orbit coupling Fermi surface, in the DFT code (9 atoms): 136 s on 16 vCPUs (Intel Xeon 6975P-C).", "LAK Fermi surface, in the DFT code (9 atoms): 39 s on 16 vCPUs (Intel Xeon 6975P-C).", "TASK Fermi surface, in the DFT code (9 atoms): 57 s on 16 vCPUs (Intel Xeon).", "HSE06 Fermi surface, in the DFT code (9 atoms): 135 s on 16 vCPUs (Intel Xeon 6975P-C).", "HSE06 Fermi surface after a search for lower electronic states, in the DFT code (9 atoms): 333 s on 16 vCPUs (AMD EPYC 9R45)."]}